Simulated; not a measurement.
{"material": "Cmc2₁ Gd₃GaO₆(110) on P3₁21 B₂O₃(01-11)", "family": "junctions of semiconductors and insulators", "design": {"substrate": "B2O3", "film": "Gd3GaO6", "fit": 1}, "method": "One abrupt interface between two stoichiometric slabs in vacuum, at 0 K, with the film strained to the substrate. Indices are on the axes of each space group's standard setting. Each crystal was relaxed beforehand in r²SCAN+rVV10 in VASP. The learned potential PET-MAD ranked its faces and endings, and with D3 chose the arrangement, and but for magnetic metals and some other magnets set the film's thinning and inner displacements and each slab's far face, which DFT holds as they are. r²SCAN+rVV10 in our DFT code (PAW, 480 eV, dipole correction) relaxed up to 6 Å on each side of the interface, and the same atoms of each slab alone, for up to three pairs of endings. The values are those of the pair with the highest work of separation less the cost of its two cuts, which is the potential's less what the bare slabs gain in DFT. Band edges are those of the unstrained bulk crystals in HSE06, plus any spin–orbit shift from r²SCAN in VASP, lined up by the atoms' potentials in each slab's middle, and followed to the interface along any field there.", "check_against_measurements": {"summary": "The valence offsets were compared with published measurements on 103 pairs, whatever face was measured, and the conduction offsets on 40, many of them derived from measured gaps. They were 0.91 and 0.93 eV off (root mean square). Half of the valence offsets were within 0.38 eV, but 19 missed by over 1 eV, and the worst by 3.9 eV. Sorted afterwards, those with a face that is said to be made neutral by a partly filled plane, or with a warning of a field, did no better than predicting no change, and those with a gap of over 6 eV were about 1.2 eV off. The work and the dipole are unchecked. About a fifth of the library was added after this comparison: most of its magnets, ordered alloys and semimetals, every crystal of over 24 atoms, and those with Pr, Nd or a noble gas.", "properties": {"valence offset": {"bar": "missed, with a mean error in a change of 0.92 eV, against a bar of 0.35 and 1.76 for predicting no change", "least_change_taken_as_resolved": "0.95 eV"}, "conduction offset": {"bar": "missed, with a mean error in a change of 0.70 eV, against a bar of 0.35 and 1.42 for predicting no change", "least_change_taken_as_resolved": "0.95 eV"}}}, "known_limit": "Where our DFT code holds a lanthanide's 4f shell in the core, it uses pslibrary's PAW files with an added f projector. That projector was set by agreement with VASP, so a repeat in VASP isn't wholly independent.", "warnings": ["The 4f electrons of Gd are held in the core, as for a trivalent atom, by pslibrary's PAW files with an added f projector that was set by agreement with VASP.", "Nothing tests how far the two crystals would react in time, or whether this interface could be grown. Other faces, endings or oxygen contents can give very different values."], "caution": "Some of these results are doubtful; see the notes after them.", "substrate": {"formula": "B2O3", "space_group": "P3_121", "lattice_lengths_A": [4.324, 4.324, 8.191], "face": "(01-11)", "cells_in_the_ending": 1, "outer_planes_before_relaxing": "BO₂, O at 0.6 Å, B₂O₂ at 1.1 Å, B₂O at 1.4 Å", "on_the_relaxed_bare_face": "each element's outermost atom lies at a depth of 0.0 Å for O and 0.5 Å for B", "hse06_gap_eV": 8.51, "r2scan_rvv10_gap_without_spin_orbit_coupling_eV": 7.38, "spin_orbit_coupling_included": false, "bare_ionisation_energy_eV": 9.66, "bare_electron_affinity_eV": 1.15}, "film": {"formula": "Gd3GaO6", "space_group": "Cmc2_1", "lattice_lengths_A": [8.907, 11.164, 5.448], "face": "(110)", "cells_in_the_ending": 1, "outer_planes_before_relaxing": "O, GdO at 0.4 Å, GaO at 1.2 Å, GdO at 1.9 Å", "on_the_relaxed_bare_face": "each element's outermost atom lies at a depth of 0.0 Å for O, 0.3 Å for Gd and 0.8 Å for Ga", "note": "The lattice lengths are the unstrained crystal's, and the bare levels the strained film's.", "hse06_gap_eV": 5.33, "r2scan_rvv10_gap_without_spin_orbit_coupling_eV": 4.24, "spin_orbit_coupling_included": true, "bare_ionisation_energy_eV": 6.21, "bare_electron_affinity_eV": 0.89}, "fit": "2 cells of Gd₃GaO₆(110) on 2 of B₂O₃(01-11), with [1-1-2] along [2-1-10], in 77.9 Å² and 270 atoms; the film is strained by +4.0% and −3.8% in the plane and +0.4% along its normal", "values": {"valence_offset_eV": 1.18, "conduction_offset_eV": -2.01, "work_of_separation_J_per_m2": 1.38, "shortest_distance_across_A": 1.46, "interface_dipole_eV": -2.27, "alignment": "straddling (type I), with the lower conduction edge in Gd₃GaO₆ and the higher valence edge in Gd₃GaO₆"}, "standard_errors": {}, "definitions": {"valence_offset_eV": "The film's valence edge less the substrate's.", "conduction_offset_eV": "The film's conduction edge less the substrate's.", "work_of_separation_J_per_m2": "The energy to part the interface into two relaxed slabs, with the film still strained.", "shortest_distance_across_A": "The shortest distance between an atom of the substrate and one of the film.", "interface_dipole_eV": "How far joining raises the film's levels against the substrate's, from where a common vacuum level puts them."}, "search": ["the learned potential PET-MAD, with D3's dispersion, relaxed 32 placings, and has a work of separation of 1.14 J/m² for this one", "B₂O₃ ends, before relaxing and in one cell of its face, in BO₂, O at 0.6 Å, B₂O₂ at 1.1 Å, B₂O at 1.4 Å", "Gd₃GaO₆ ends, before relaxing and in one cell of its face, in O, GdO at 0.4 Å, GaO at 1.2 Å, GdO at 1.9 Å", "the potential has no spin, and was given Y in place of Gd"], "other_endings": [], "bonding": "shortest distance across 1.46 Å (O–B, the film's atom first); contacts within 1.17 times their covalent radii and 0.7 Å of both atoms' shortest: O–B 3.9 per nm² at 1.46–1.48 Å, Gd–O 7.7 per nm² at 2.36–3.01 Å, Gd–B 2.6 per nm² at 2.83–3.04 Å", "structure": {"cell_A": [[-8.648, 0.0, 0.0], [2.162, -9.006, 0.0], [0.0, 0.0, 50.4]], "symbols": "O B O O B O B O B O B O O B O O B O O B O B O B O B O O B O O B O O B O B O B O B O O B O O B O O B O B O B O B O O B O O B O O B O B O B O B O O B O O B O O B O B O B O B O O B O O B O O B O B O B O B O O B O O B O O B O B O B O B O O B O O B O O B O B O B O B O O B O O B O O B O B O B O B O O B O O Gd O Ga O Gd O O Gd O O Gd O O Gd O Ga O Gd O O Gd O Ga O Gd O O Gd O O Gd O O Gd O Ga O Gd O O Gd O Ga O Gd O O Gd O O Gd O O Gd O Ga O Gd O O Gd O Ga O Gd O O Gd O O Gd O O Gd O Ga O Gd O O Gd O Ga O Gd O O Gd O O Gd O O Gd O Ga O Gd O O Gd O Ga O Gd O O Gd O O Gd O O Gd O Ga O Gd O", "substrate_atoms": 150, "positions_from_the_learned_potential_A": [[-8.24, -1.33, 6.64], [-4.49, -0.19, 7.09], [-1.7, -7.98, 6.93], [-6.78, -3.07, 7.17], [-7.68, -2.15, 7.59], [-0.61, -4.42, 7.47], [-6.3, -4.26, 7.55], [-5.6, -0.26, 7.92], [0.18, -5.45, 7.89], [-7.1, -5.33, 7.87], [-1.44, -7.38, 8.14], [-0.34, -6.62, 8.35], [-7.99, -1.92, 8.92], [1.19, -8.74, 9.14], [-6.43, -7.83, 9.27], [-6.34, -3.14, 10.07], [-7.4, -2.28, 10.1], [-6.0, -0.16, 10.23], [-0.32, -4.58, 10.69], [-5.67, -3.78, 11.08], [-7.11, -5.89, 11.13], [0.18, -5.75, 11.17], [-7.97, -1.85, 11.28], [-6.31, -6.96, 11.46], [-0.63, -6.8, 11.52], [0.8, -8.93, 11.54], [1.84, -8.14, 11.93], [-5.96, -3.5, 12.39], [-7.45, -1.42, 12.48], [-6.38, -0.56, 12.53], [0.1, -4.7, 13.48], [-5.29, -3.84, 13.54], [-8.12, -1.76, 13.63], [-6.81, -6.13, 14.08], [0.8, -5.33, 14.48], [-0.63, -7.46, 14.5], [-6.31, -7.31, 14.55], [-5.84, -3.41, 14.71], [0.17, -8.51, 14.87], [1.54, -8.36, 14.92], [-7.85, -1.49, 14.94], [-6.81, -0.69, 15.33], [0.52, -5.06, 15.79], [-5.29, -2.97, 15.88], [0.1, -2.12, 15.94], [-6.38, -6.26, 16.88], [1.19, -5.4, 16.94], [-5.96, -3.32, 17.03], [-0.32, -7.68, 17.49], [-1.38, -6.91, 17.89], [-4.97, -0.04, 17.92], [0.16, -8.86, 17.98], [0.66, -4.96, 18.12], [0.16, -1.07, 18.28], [-7.12, -0.91, 18.37], [-5.7, -3.05, 18.34], [-0.34, -2.26, 18.77], [-5.96, -6.59, 19.19], [-7.41, -4.55, 19.29], [-6.39, -3.66, 19.37], [0.14, -7.95, 20.12], [-0.92, -7.07, 20.31], [0.64, -4.92, 20.48], [-4.68, -0.19, 21.08], [0.87, -8.36, 21.2], [-7.15, -1.5, 21.82], [0.12, -1.42, 21.57], [-1.3, -6.68, 21.56], [-6.3, -2.61, 21.84], [-4.97, -2.49, 21.71], [0.94, -4.7, 21.78], [-6.79, -3.8, 22.25], [0.68, -7.78, 22.4], [-0.32, -6.75, 22.62], [0.3, -5.37, 22.77], [-3.92, -1.33, 6.64], [-0.17, -0.19, 7.09], [-6.02, -7.98, 6.93], [-2.46, -3.07, 7.17], [-3.36, -2.15, 7.59], [-4.94, -4.42, 7.47], [-1.97, -4.26, 7.55], [-1.27, -0.26, 7.92], [-4.15, -5.45, 7.89], [-2.77, -5.33, 7.87], [-5.76, -7.38, 8.14], [-4.66, -6.62, 8.35], [-3.66, -1.92, 8.92], [-3.14, -8.74, 9.14], [-2.11, -7.83, 9.27], [-2.02, -3.14, 10.07], [-3.07, -2.28, 10.1], [-1.68, -0.16, 10.23], [-4.64, -4.58, 10.69], [-1.35, -3.78, 11.08], [-2.78, -5.89, 11.13], [-4.14, -5.75, 11.17], [-3.65, -1.85, 11.28], [-1.99, -6.96, 11.46], [-4.95, -6.8, 11.52], [-3.53, -8.93, 11.54], [-2.49, -8.14, 11.93], [-1.64, -3.5, 12.39], [-3.13, -1.42, 12.48], [-2.06, -0.56, 12.53], [-4.22, -4.7, 13.48], [-0.97, -3.84, 13.54], [-3.8, -1.76, 13.63], [-2.49, -6.13, 14.08], [-3.53, -5.33, 14.48], [-4.95, -7.46, 14.5], [-1.99, -7.31, 14.55], [-1.51, -3.41, 14.71], [-4.15, -8.51, 14.87], [-2.79, -8.36, 14.92], [-3.53, -1.49, 14.94], [-2.49, -0.69, 15.33], [-3.8, -5.06, 15.79], [-0.97, -2.97, 15.88], [-4.22, -2.12, 15.94], [-2.06, -6.26, 16.88], [-3.13, -5.4, 16.94], [-1.64, -3.32, 17.03], [-4.65, -7.68, 17.49], [-5.69, -6.89, 17.88], [-0.64, -0.03, 17.91], [-4.16, -8.86, 17.98], [-3.68, -4.96, 18.11], [-4.16, -1.08, 18.27], [-2.8, -0.91, 18.34], [-1.37, -3.06, 18.35], [-4.67, -2.26, 18.75], [-1.64, -6.65, 19.22], [-3.12, -4.56, 19.28], [-2.06, -3.7, 19.34], [-4.17, -7.8, 20.17], [-5.25, -6.94, 20.3], [-3.79, -4.96, 20.42], [-0.29, -0.27, 21.0], [-3.54, -8.31, 21.27], [-2.83, -1.54, 21.57], [-4.19, -1.38, 21.52], [-5.69, -6.54, 21.52], [-2.04, -2.62, 21.86], [-0.67, -2.44, 21.98], [-3.46, -4.78, 21.72], [-2.42, -3.92, 22.05], [-3.93, -7.88, 22.51], [-4.86, -6.7, 22.68], [-3.94, -5.5, 22.77], [-3.0, -6.03, 43.76], [-1.98, -7.93, 43.46], [0.03, -8.55, 43.5], [-1.43, -1.18, 43.01], [-5.75, -7.13, 42.7], [-1.9, -4.74, 42.13], [0.35, -4.89, 42.22], [-1.43, -6.96, 41.65], [0.82, -7.2, 41.57], [-0.73, -0.48, 41.34], [-1.33, -3.62, 40.22], [-7.64, -3.84, 40.05], [-6.97, -6.01, 39.86], [-0.07, -8.16, 39.53], [-1.58, -1.29, 39.44], [-2.62, -6.22, 38.83], [-1.76, -4.58, 38.69], [-0.01, -4.71, 38.06], [0.76, -6.91, 37.96], [-5.59, -7.64, 37.63], [-1.2, -0.51, 37.09], [-3.23, -7.16, 36.74], [-1.03, -7.52, 36.6], [-2.69, -0.23, 36.0], [-7.1, -6.14, 35.82], [-6.23, -8.31, 35.27], [-0.8, -3.94, 35.09], [-2.68, -6.01, 34.86], [-0.45, -6.2, 34.55], [0.24, -8.61, 34.42], [-5.83, -7.14, 33.29], [-0.22, -2.84, 33.14], [0.48, -5.02, 32.85], [-1.27, -7.15, 32.61], [-2.79, -0.32, 32.44], [-0.55, -0.74, 31.87], [-6.2, -8.08, 31.7], [-1.21, -3.71, 31.06], [-0.44, -5.91, 30.97], [-6.79, -6.64, 30.64], [-0.23, -8.52, 30.09], [-1.19, -1.66, 29.74], [-2.23, -6.52, 29.6], [-1.74, -8.24, 29.03], [0.36, -5.17, 28.83], [1.19, -7.35, 28.22], [-5.28, -7.37, 28.1], [-0.58, -0.5, 27.94], [-1.65, -5.19, 27.61], [-0.96, -7.56, 27.47], [-7.04, -6.16, 26.07], [-4.68, -6.21, 26.19], [-0.63, -4.12, 25.89], [-2.57, -6.1, 25.73], [-1.72, -8.36, 25.53], [0.69, -8.85, 25.21], [1.19, -7.24, 24.59], [-5.59, -7.02, 23.93], [-1.82, -4.83, 24.19], [-0.75, -6.94, 23.97], [0.24, -1.52, 43.76], [-7.39, -3.43, 43.46], [-5.37, -4.04, 43.5], [-4.67, -5.68, 43.01], [-2.51, -2.62, 42.7], [-7.3, -0.23, 42.13], [-5.05, -0.38, 42.22], [-6.84, -2.45, 41.65], [-4.59, -2.7, 41.57], [-3.97, -4.98, 41.34], [-4.58, -8.12, 40.22], [-2.24, -8.35, 40.05], [-3.73, -1.51, 39.86], [-5.47, -3.65, 39.53], [-4.83, -5.8, 39.44], [-8.02, -1.72, 38.83], [-7.16, -0.08, 38.69], [-5.42, -0.21, 38.06], [-4.65, -2.4, 37.96], [-2.34, -3.14, 37.63], [-4.44, -5.02, 37.09], [0.01, -2.66, 36.74], [-6.44, -3.02, 36.6], [-5.93, -4.73, 36.0], [-3.86, -1.64, 35.82], [-2.99, -3.8, 35.27], [-4.04, -8.44, 35.09], [-8.09, -1.5, 34.86], [-5.86, -1.7, 34.55], [-5.16, -4.1, 34.42], [-2.59, -2.64, 33.29], [-3.46, -7.34, 33.14], [-4.92, -0.51, 32.85], [-6.68, -2.65, 32.61], [-6.03, -4.82, 32.44], [-3.8, -5.24, 31.87], [-2.96, -3.58, 31.7], [-4.45, -8.22, 31.06], [-5.85, -1.4, 30.97], [-3.54, -2.14, 30.64], [-5.64, -4.02, 30.09], [-4.43, -6.16, 29.74], [-7.64, -2.02, 29.6], [-7.15, -3.74, 29.08], [-5.11, -0.62, 28.9], [-4.17, -2.79, 28.3], [-1.95, -2.97, 28.14], [-3.89, -4.97, 27.94], [-7.03, -0.65, 27.62], [-6.36, -3.06, 27.53], [-3.71, -1.5, 26.5], [-1.36, -1.85, 26.16], [-3.99, -8.41, 25.96], [-7.76, -1.71, 25.57], [-7.11, -3.85, 25.67], [-4.99, -4.05, 25.18], [-4.15, -2.45, 24.89], [-2.42, -2.74, 24.4], [-6.92, -0.28, 24.18], [-4.91, -1.0, 24.06]], "relaxed_positions_A": [[-8.24, -1.33, 6.64], [-4.49, -0.19, 7.09], [-1.7, -7.98, 6.93], [-6.78, -3.07, 7.17], [-7.68, -2.15, 7.59], [-0.61, -4.42, 7.47], [-6.3, -4.26, 7.55], [-5.6, -0.26, 7.92], [0.18, -5.45, 7.89], [-7.1, -5.33, 7.87], [-1.44, -7.38, 8.14], [-0.34, -6.62, 8.35], [-7.99, -1.92, 8.92], [1.19, -8.74, 9.14], [-6.43, -7.83, 9.27], [-6.34, -3.14, 10.07], [-7.4, -2.28, 10.1], [-6.0, -0.16, 10.23], [-0.32, -4.58, 10.69], [-5.67, -3.78, 11.08], [-7.11, -5.89, 11.13], [0.18, -5.75, 11.17], [-7.97, -1.85, 11.28], [-6.31, -6.96, 11.46], [-0.63, -6.8, 11.52], [0.8, -8.93, 11.54], [1.84, -8.14, 11.93], [-5.96, -3.5, 12.39], [-7.45, -1.42, 12.48], [-6.38, -0.56, 12.53], [0.1, -4.7, 13.48], [-5.29, -3.84, 13.54], [-8.12, -1.76, 13.63], [-6.81, -6.13, 14.08], [0.8, -5.33, 14.48], [-0.63, -7.46, 14.5], [-6.31, -7.31, 14.55], [-5.84, -3.41, 14.71], [0.17, -8.51, 14.87], [1.54, -8.36, 14.92], [-7.85, -1.49, 14.94], [-6.81, -0.69, 15.33], [0.52, -5.06, 15.79], [-5.29, -2.97, 15.88], [0.1, -2.12, 15.94], [-6.38, -6.26, 16.88], [1.19, -5.4, 16.94], [-5.96, -3.32, 17.03], [-0.32, -7.68, 17.49], [-1.37, -6.9, 17.88], [-4.95, -0.0, 17.93], [0.17, -8.86, 17.98], [0.67, -4.97, 18.14], [0.17, -1.06, 18.3], [-7.11, -0.89, 18.38], [-5.68, -3.03, 18.34], [-0.3, -2.26, 18.74], [-5.97, -6.58, 19.19], [-7.39, -4.55, 19.3], [-6.37, -3.65, 19.36], [0.06, -8.02, 20.09], [-0.95, -7.09, 20.3], [0.68, -4.94, 20.5], [-4.72, -0.18, 21.12], [0.83, -8.47, 21.13], [-7.18, -1.53, 21.74], [0.05, -1.47, 21.65], [-1.26, -6.7, 21.58], [-6.31, -2.6, 21.84], [-4.97, -2.48, 21.73], [1.01, -4.74, 21.8], [-6.8, -3.79, 22.31], [0.78, -7.82, 22.31], [-0.24, -6.84, 22.58], [0.38, -5.45, 22.8], [-3.92, -1.33, 6.64], [-0.17, -0.19, 7.09], [-6.02, -7.98, 6.93], [-2.46, -3.07, 7.17], [-3.36, -2.15, 7.59], [-4.94, -4.42, 7.47], [-1.97, -4.26, 7.55], [-1.27, -0.26, 7.92], [-4.15, -5.45, 7.89], [-2.77, -5.33, 7.87], [-5.76, -7.38, 8.14], [-4.66, -6.62, 8.35], [-3.66, -1.92, 8.92], [-3.14, -8.74, 9.14], [-2.11, -7.83, 9.27], [-2.02, -3.14, 10.07], [-3.07, -2.28, 10.1], [-1.68, -0.16, 10.23], [-4.64, -4.58, 10.69], [-1.35, -3.78, 11.08], [-2.78, -5.89, 11.13], [-4.14, -5.75, 11.17], [-3.65, -1.85, 11.28], [-1.99, -6.96, 11.46], [-4.95, -6.8, 11.52], [-3.53, -8.93, 11.54], [-2.49, -8.14, 11.93], [-1.64, -3.5, 12.39], [-3.13, -1.42, 12.48], [-2.06, -0.56, 12.53], [-4.22, -4.7, 13.48], [-0.97, -3.84, 13.54], [-3.8, -1.76, 13.63], [-2.49, -6.13, 14.08], [-3.53, -5.33, 14.48], [-4.95, -7.46, 14.5], [-1.99, -7.31, 14.55], [-1.51, -3.41, 14.71], [-4.15, -8.51, 14.87], [-2.79, -8.36, 14.92], [-3.53, -1.49, 14.94], [-2.49, -0.69, 15.33], [-3.8, -5.06, 15.79], [-0.97, -2.97, 15.88], [-4.22, -2.12, 15.94], [-2.06, -6.26, 16.88], [-3.13, -5.4, 16.94], [-1.64, -3.32, 17.03], [-4.65, -7.68, 17.49], [-5.69, -6.88, 17.88], [-0.62, -0.01, 17.93], [-4.15, -8.85, 17.99], [-3.68, -4.96, 18.1], [-4.15, -1.07, 18.27], [-2.79, -0.93, 18.31], [-1.35, -3.05, 18.34], [-4.64, -2.24, 18.73], [-1.65, -6.64, 19.21], [-3.11, -4.52, 19.27], [-2.03, -3.7, 19.33], [-4.17, -7.77, 20.19], [-5.24, -6.9, 20.3], [-3.78, -4.91, 20.41], [-0.39, -0.42, 20.9], [-3.55, -8.28, 21.31], [-2.88, -1.39, 21.94], [-4.21, -1.32, 21.67], [-5.68, -6.47, 21.51], [-2.16, -2.45, 22.57], [-0.68, -2.26, 22.45], [-3.42, -4.67, 21.7], [-2.4, -3.81, 22.01], [-3.95, -7.83, 22.55], [-4.84, -6.6, 22.67], [-3.9, -5.44, 22.75], [-2.96, -6.09, 43.71], [-1.94, -7.99, 43.4], [0.08, -8.61, 43.45], [-1.39, -1.24, 42.95], [-5.7, -7.19, 42.64], [-1.85, -4.8, 42.07], [0.39, -4.95, 42.17], [-1.39, -7.02, 41.59], [0.86, -7.26, 41.51], [-0.68, -0.54, 41.29], [-1.29, -3.68, 40.17], [-7.6, -3.9, 40.0], [-6.93, -6.07, 39.8], [-0.03, -8.22, 39.48], [-1.54, -1.35, 39.39], [-2.57, -6.28, 38.77], [-1.71, -4.64, 38.64], [0.03, -4.78, 38.0], [0.8, -6.97, 37.91], [-5.54, -7.7, 37.57], [-1.15, -0.58, 37.03], [-3.19, -7.22, 36.68], [-0.99, -7.58, 36.54], [-2.65, -0.29, 35.95], [-7.06, -6.2, 35.77], [-6.19, -8.37, 35.21], [-0.75, -4.0, 35.03], [-2.64, -6.07, 34.8], [-0.41, -6.26, 34.5], [0.29, -8.67, 34.36], [-5.79, -7.2, 33.23], [-0.17, -2.9, 33.08], [0.53, -5.08, 32.79], [-1.23, -7.21, 32.56], [-2.74, -0.38, 32.39], [-0.51, -0.8, 31.81], [-6.16, -8.14, 31.65], [-1.17, -3.78, 31.01], [-0.4, -5.97, 30.92], [-6.74, -6.7, 30.58], [-0.19, -8.58, 30.04], [-1.15, -1.72, 29.69], [-2.19, -6.58, 29.55], [-1.69, -8.29, 28.95], [0.38, -5.2, 28.77], [1.2, -7.39, 28.2], [-5.26, -7.44, 28.04], [-0.58, -0.57, 27.85], [-1.59, -5.24, 27.49], [-0.95, -7.68, 27.34], [-7.12, -6.16, 26.09], [-4.69, -6.21, 26.14], [-0.69, -4.09, 25.68], [-2.55, -6.17, 25.6], [-1.92, -8.4, 25.39], [1.36, -8.94, 24.93], [1.24, -7.2, 24.56], [-5.6, -6.83, 23.9], [-1.78, -4.96, 23.98], [-0.65, -7.08, 23.96], [0.28, -1.58, 43.71], [-7.34, -3.49, 43.4], [-5.33, -4.11, 43.45], [-4.63, -5.74, 42.95], [-2.46, -2.69, 42.64], [-7.26, -0.29, 42.07], [-5.01, -0.45, 42.17], [-6.79, -2.52, 41.59], [-4.55, -2.76, 41.51], [-3.93, -5.04, 41.29], [-4.53, -8.18, 40.17], [-2.19, -8.41, 40.0], [-3.69, -1.57, 39.8], [-5.43, -3.71, 39.48], [-4.78, -5.86, 39.39], [-7.98, -1.78, 38.77], [-7.12, -0.14, 38.64], [-5.37, -0.27, 38.0], [-4.6, -2.46, 37.91], [-2.3, -3.2, 37.57], [-4.39, -5.08, 37.03], [0.05, -2.72, 36.68], [-6.39, -3.08, 36.54], [-5.89, -4.8, 35.95], [-3.82, -1.7, 35.77], [-2.95, -3.87, 35.21], [-4.0, -8.51, 35.03], [-8.04, -1.56, 34.8], [-5.81, -1.76, 34.5], [-5.12, -4.17, 34.36], [-2.55, -2.7, 33.23], [-3.41, -7.4, 33.08], [-4.88, -0.57, 32.79], [-6.63, -2.71, 32.56], [-5.98, -4.88, 32.39], [-3.75, -5.3, 31.81], [-2.91, -3.64, 31.65], [-4.41, -8.28, 31.01], [-5.8, -1.46, 30.92], [-3.5, -2.2, 30.58], [-5.59, -4.08, 30.04], [-4.39, -6.22, 29.69], [-7.59, -2.08, 29.55], [-7.1, -3.8, 28.99], [-5.04, -0.67, 28.79], [-4.13, -2.84, 28.2], [-1.9, -3.02, 28.02], [-3.81, -5.03, 27.88], [-7.01, -0.72, 27.53], [-6.32, -3.21, 27.42], [-3.63, -1.55, 26.31], [-1.29, -1.86, 26.06], [-4.09, -8.4, 25.84], [-7.67, -1.81, 25.59], [-7.07, -3.9, 25.44], [-4.86, -4.06, 25.13], [-4.19, -2.43, 24.73], [-2.44, -2.59, 24.02], [-7.24, -0.25, 24.09], [-5.09, -1.04, 23.99]], "largest_force_eV_per_A": 0.145}, "notes_on_the_results": {"warnings": ["The joined cell has rearranged, moving an atom of O in Gd₃GaO₆ by 2.0 Å, and another search could end elsewhere.", "Relaxation hadn't settled in the joined cell (0.14 eV/Å)."]}, "run_times": ["structure search with the learned potential PET-MAD and D3 (270 atoms): 902 s on 16 vCPUs (Intel Xeon).", "r²SCAN+rVV10 potentials and edges of a bulk crystal in our DFT code (15 atoms): 5 s on 16 vCPUs (AMD EPYC).", "HSE06 band edges of a bulk crystal in our DFT code (15 atoms): 14 s on 16 vCPUs (AMD EPYC).", "r²SCAN+rVV10 potentials and edges of a bulk crystal in our DFT code (20 atoms): 8 s on 16 vCPUs (AMD EPYC).", "HSE06 band edges of a bulk crystal in our DFT code (20 atoms): 67 s on 60 vCPUs (AMD EPYC).", "r²SCAN+rVV10 relaxation of a slab in our DFT code, 4 runs (120 to 270 atoms): 692 to 4,870 s each on 16 vCPUs (Intel Xeon).", "r²SCAN+rVV10 single point of a slab in our DFT code (270 atoms): 674 s on 60 vCPUs (Intel Xeon).", "r²SCAN+rVV10 relaxation of a slab in our DFT code (150 atoms): 149 s on 16 vCPUs (Intel Xeon).", "r²SCAN+rVV10 single point of a slab in our DFT code (150 atoms): 97 s on 16 vCPUs (Intel Xeon).", "r²SCAN+rVV10 single point of a slab in our DFT code (120 atoms): 612 s on 16 vCPUs (Intel Xeon)."]}